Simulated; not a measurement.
{"series": "Covers on the 0.67 nm (100) film of NbP (TaAs type)", "what_changes": "the element on its upper face, at 2.6 atoms per nm²", "about": "These values are gathered from the members' own records, and the series may have further members that aren't given here. A pair of members is compared in the methods that have both. The methods disagree on it if two put it in opposite orders, each by more than any stated margin, and it's otherwise too close to tell if one is within that margin. Signs are counted likewise. A percentage is null where the mean size is within the margin. Agreement between methods doesn't show that they're right.", "quantities": [{"quantity": "the change in the ballistic conductance along [010], in % of the bare film's", "methods_and_checks": ["Plane-wave DFT in VASP, for perfect, free-standing cuts through the crystal, relaxed in r²SCAN, and scaled to each other method's lattice. The cover has one atom in each repeat of the bare film, or 2.6 per nm². It's perfectly ordered, so it changes the bands but scatters nothing. Its atoms lie 3.4 Å apart, in rows that are 11.5 Å apart and run at 0° to [010] and 90° to [001]. PBEsol+SOC has spin–orbit coupling. Sizes are nominal. The ballistic conductance counts the open channels at 300 K, and isn't a resistivity. It hasn't been checked against measurements."], "members": [{"member": "Cl", "r²SCAN": -28.0, "PBEsol": -16.0, "RPBE": -20.0, "PBEsol+SOC": -15.0}, {"member": "F", "r²SCAN": -29.0, "PBEsol": -20.0, "RPBE": -24.0, "PBEsol+SOC": -18.0}, {"member": "H", "r²SCAN": -23.0, "PBEsol": -9.0, "RPBE": -16.0, "PBEsol+SOC": -8.0}, {"member": "N", "note": "It has moments in r²SCAN, unlike the bulk in these runs. r²SCAN tends to overestimate a metal's moments, so they may be too large or spurious. The methods differ by over half on the largest moment, which is part of their spread.", "r²SCAN": -26.0, "PBEsol": -3.0, "RPBE": -10.0, "PBEsol+SOC": -2.0}, {"member": "O", "note": "It has moments in r²SCAN, unlike the bulk in these runs. r²SCAN tends to overestimate a metal's moments, so they may be too large or spurious. The methods differ by over half on the largest moment, which is part of their spread.", "r²SCAN": -46.0, "PBEsol": -40.0, "RPBE": -41.0, "PBEsol+SOC": -39.0}], "agreement": {"margin": 3.0, "all methods": {"on_each_member's_sign": {"agree": 4, "disagree": 0, "too_close_to_tell": 1}, "on_each_pair's_order": {"agree": 6, "disagree": 0, "too_close_to_tell": 4}}, "PBEsol against r²SCAN": {"on_each_member's_sign": {"agree": 4, "disagree": 0, "too_close_to_tell": 1}, "on_each_pair's_order": {"agree": 6, "disagree": 0, "too_close_to_tell": 4}, "mean_difference": 12.8, "mean_absolute_difference_as_percent_of_the_mean_size": 42.1, "mean_absolute_difference_in_changes_between_members_as_percent_of_their_mean_size": 79.6}, "RPBE against r²SCAN": {"on_each_member's_sign": {"agree": 5, "disagree": 0}, "on_each_pair's_order": {"agree": 6, "disagree": 0, "too_close_to_tell": 4}, "mean_difference": 8.2, "mean_absolute_difference_as_percent_of_the_mean_size": 27.0, "mean_absolute_difference_in_changes_between_members_as_percent_of_their_mean_size": 51.0}, "PBEsol+SOC against r²SCAN": {"on_each_member's_sign": {"agree": 4, "disagree": 0, "too_close_to_tell": 1}, "on_each_pair's_order": {"agree": 6, "disagree": 0, "too_close_to_tell": 4}, "mean_difference": 14.0, "mean_absolute_difference_as_percent_of_the_mean_size": 46.1, "mean_absolute_difference_in_changes_between_members_as_percent_of_their_mean_size": 77.6}}}, {"quantity": "the change in the ballistic conductance along [001], in % of the bare film's", "methods_and_checks": ["Plane-wave DFT in VASP, for perfect, free-standing cuts through the crystal, relaxed in r²SCAN, and scaled to each other method's lattice. The cover has one atom in each repeat of the bare film, or 2.6 per nm². It's perfectly ordered, so it changes the bands but scatters nothing. Its atoms lie 3.4 Å apart, in rows that are 11.5 Å apart and run at 0° to [010] and 90° to [001]. PBEsol+SOC has spin–orbit coupling. Sizes are nominal. The ballistic conductance counts the open channels at 300 K, and isn't a resistivity. It hasn't been checked against measurements."], "members": [{"member": "Cl", "r²SCAN": -20.0, "PBEsol": -13.0, "RPBE": -17.0, "PBEsol+SOC": -11.0}, {"member": "F", "r²SCAN": -10.0, "PBEsol": -6.0, "RPBE": -10.0, "PBEsol+SOC": -4.0}, {"member": "H", "r²SCAN": 8.0, "PBEsol": 15.0, "RPBE": 9.0, "PBEsol+SOC": 17.0}, {"member": "N", "note": "It has moments in r²SCAN, unlike the bulk in these runs. r²SCAN tends to overestimate a metal's moments, so they may be too large or spurious. The methods differ by over half on the largest moment, which is part of their spread.", "r²SCAN": -17.0, "PBEsol": 3.0, "RPBE": -4.0, "PBEsol+SOC": 3.0}, {"member": "O", "note": "It has moments in r²SCAN, unlike the bulk in these runs. r²SCAN tends to overestimate a metal's moments, so they may be too large or spurious. The methods differ by over half on the largest moment, which is part of their spread.", "r²SCAN": -15.0, "PBEsol": -19.0, "RPBE": -19.0, "PBEsol+SOC": -17.0}], "agreement": {"margin": 3.0, "all methods": {"on_each_member's_sign": {"agree": 4, "disagree": 0, "too_close_to_tell": 1}, "on_each_pair's_order": {"agree": 6, "disagree": 2, "too_close_to_tell": 2}}, "PBEsol against r²SCAN": {"on_each_member's_sign": {"agree": 4, "disagree": 0, "too_close_to_tell": 1}, "on_each_pair's_order": {"agree": 6, "disagree": 2, "too_close_to_tell": 2}, "mean_difference": 6.8, "mean_absolute_difference_as_percent_of_the_mean_size": 60.0, "mean_absolute_difference_in_changes_between_members_as_percent_of_their_mean_size": 81.0}, "RPBE against r²SCAN": {"on_each_member's_sign": {"agree": 5, "disagree": 0}, "on_each_pair's_order": {"agree": 6, "disagree": 1, "too_close_to_tell": 3}, "mean_difference": 2.6, "mean_absolute_difference_as_percent_of_the_mean_size": 30.0, "mean_absolute_difference_in_changes_between_members_as_percent_of_their_mean_size": 58.7}, "PBEsol+SOC against r²SCAN": {"on_each_member's_sign": {"agree": 4, "disagree": 0, "too_close_to_tell": 1}, "on_each_pair's_order": {"agree": 6, "disagree": 2, "too_close_to_tell": 2}, "mean_difference": 8.4, "mean_absolute_difference_as_percent_of_the_mean_size": 65.7, "mean_absolute_difference_in_changes_between_members_as_percent_of_their_mean_size": 74.6}}}]}